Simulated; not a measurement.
{"material": "I4/mmm TiAl₃(112) on Cmc2₁ Zn₂PN₃(100)", "family": "metals on semiconductors and insulators", "design": {"substrate": "Zn2PN3", "film": "TiAl3", "fit": 1}, "method": "One abrupt interface between two stoichiometric slabs in vacuum, at 0 K, with the film strained to the substrate. Indices are on the axes of each space group's standard setting. Each crystal was relaxed beforehand in r²SCAN+rVV10 in VASP. The learned potential PET-MAD ranked its faces and endings, and with D3 chose the arrangement, and but for magnetic metals and some other magnets set the film's thinning and inner displacements and each slab's far face, which DFT holds as they are. r²SCAN+rVV10 in our DFT code (PAW, 480 eV, dipole correction) relaxed up to 6 Å on each side of the interface, and the same atoms of each slab alone, for up to three pairs of endings. The values are those of the pair with the highest work of separation less the cost of its two cuts, which is the potential's less what the bare slabs gain in DFT. Band edges are those of the unstrained bulk crystals in HSE06, plus any spin–orbit shift from r²SCAN in VASP, lined up by the atoms' potentials in each slab's middle, and followed to the interface along any field there.", "check_against_measurements": {"summary": "The barriers were compared with published measurements on 249 pairs, whatever face was measured and with a pair's two barriers related by its measured gap, and were 0.45 eV off for electrons and 0.53 for holes (root mean square), with the largest misses on wide gaps. Their differences between two substrates under one metal beat predicting none, though for electrons only narrowly without the gaps of over 5 eV, but those between two metals on one substrate didn't: they were 0.44 eV off against 0.38, though 70% of those measured at 0.2 eV or more had the right sign. The works were compared with those of 62 pairs, mostly from liquid drops on ceramics or glass and then raised by 28% (the median by which the solid metals' calculated surface energies exceed their liquids' measured surface tensions), and were 0.76 J/m² too high on average, most of all on nitrides, SiC and diamond, and their differences were worse than predicting none (1.04 against 0.54 J/m²). The dipole is unchecked. Where two metals' barriers were calculated to differ by 0.65 eV or more, the measured difference was typically a third of that, so a ranking of metals is the calculation's, and may not hold in real contacts. The 25 electron barriers that were calculated at 0.6 eV or less, with 1.5 eV or more for holes, were 0.5 eV too low on average. About a fifth of the library was added after this comparison: most of its magnets, ordered alloys and semimetals, every crystal of over 24 atoms, and those with Pr, Nd or a noble gas. Eleven electron barriers with those metals, seven of them Cr's, were then 0.77 eV off, or 0.43 without Cr on BN, which was 2.2 eV too low. Three more were stopped unfinished.", "properties": {"electron barrier": {"bar": "missed, with an error in a change of substrate of 0.63 eV, against a bar of 0.40 and 1.31 for predicting no change", "least_change_taken_as_resolved": "0.65 eV"}, "hole barrier": {"bar": "missed, with an error in a change of substrate of 0.80 eV, against a bar of 0.40 and 1.71 for predicting no change", "least_change_taken_as_resolved": "0.8 eV"}}, "failed": {"a barrier's change between two metals on one substrate": "an error of 0.44 eV, against a bar of 0.40 and 0.38 for predicting no change", "work of separation": "an error in a change of 1.04 J/m², against a bar of 0.45 and 0.54 for predicting no change"}}, "known_limit": "Against measurements of liquid metals on crystals with a gap, this method's works of separation did worse than predicting no change. They are those of ideal, clean faces, and can be many times the measured ones, above all on diamond, SiC and nitrides.", "warnings": ["Nothing tests how far the two crystals would react in time, or whether this interface could be grown. Other faces, endings or oxygen contents can give very different values."], "substrate": {"formula": "Zn2PN3", "space_group": "Cmc2_1", "lattice_lengths_A": [9.309, 5.438, 4.92], "face": "(100)", "cells_in_the_ending": 1, "outer_planes_before_relaxing": "Zn₂N₂, P₂N₂ at 1.5 Å, Zn₂N₂ at 3.0 Å", "on_the_relaxed_bare_face": "each element's outermost atom lies at a depth of 0.0 Å for N, 0.1 Å for Zn and 1.3 Å for P", "hse06_gap_eV": 4.21, "r2scan_rvv10_gap_without_spin_orbit_coupling_eV": 3.13, "spin_orbit_coupling_included": true, "bare_ionisation_energy_eV": 6.09, "bare_electron_affinity_eV": 1.88}, "film": {"formula": "TiAl3", "space_group": "I4/mmm", "lattice_lengths_A": [3.816, 3.816, 8.548], "face": "(112)", "cells_in_the_ending": 1, "outer_planes_before_relaxing": "TiAl₃, TiAl₃ at 2.3 Å", "on_the_relaxed_bare_face": "each element's outermost atom lies at a depth of 0.0 Å for Al and 0.2 Å for Ti", "note": "The lattice lengths are the unstrained crystal's, and the bare levels the strained film's.", "bare_work_function_eV": 4.25}, "fit": "1 cell of TiAl₃(112) on 1 of Zn₂PN₃(100), with [11-1] along [001], in 26.8 Å² and 72 atoms; the film is strained by +0.8% and −2.7% in the plane and +0.5% along its normal", "values": {"electron_barrier_eV": 1.7, "hole_barrier_eV": 2.52, "work_of_separation_J_per_m2": 2.1, "shortest_distance_across_A": 2.01, "interface_dipole_eV": 0.68}, "standard_errors": {}, "definitions": {"electron_barrier_eV": "The substrate's conduction edge less the Fermi level.", "hole_barrier_eV": "The Fermi level less the substrate's valence edge.", "work_of_separation_J_per_m2": "The energy to part the interface into two relaxed slabs, with the film still strained.", "shortest_distance_across_A": "The shortest distance between an atom of the substrate and one of the film.", "interface_dipole_eV": "How far joining raises the film's levels against the substrate's, from where a common vacuum level puts them."}, "search": ["the learned potential PET-MAD, with D3's dispersion, relaxed 32 placings, and has a work of separation of 2.12 J/m² for this one", "Zn₂PN₃ ends, before relaxing and in one cell of its face, in Zn₂N₂, P₂N₂ at 1.5 Å, Zn₂N₂ at 3.0 Å", "TiAl₃ ends, before relaxing and in one cell of its face, in TiAl₃, TiAl₃ at 2.3 Å"], "other_endings": [], "bonding": "shortest distance across 2.01 Å (Al–N, the film's atom first); contacts within 1.17 times their covalent radii and 0.7 Å of both atoms' shortest: Al–N 3.7 per nm² at 2.01 Å, Ti–N 3.7 per nm² at 2.12 Å, Al–Zn 11.2 per nm² at 2.48–2.59 Å, Ti–Zn 7.5 per nm² at 2.67–2.78 Å", "structure": {"cell_A": [[4.92, 0.0, 0.0], [0.0, 5.438, 0.0], [0.0, 0.0, 44.8]], "symbols": "Zn Zn N N P P N N N N Zn Zn Zn Zn N N P P N N N N Zn Zn Zn Zn N N P P N N N N Zn Zn Zn Zn N N P P N N N N Zn Zn Ti Al Al Al Ti Al Al Al Ti Al Al Al Ti Al Al Al Ti Al Al Al Ti Al Al Al", "substrate_atoms": 48, "positions_from_the_learned_potential_A": [[2.55, 3.49, 7.29], [0.09, 1.95, 7.28], [4.45, 3.79, 7.2], [1.99, 1.64, 7.2], [2.39, 0.88, 8.55], [4.85, 4.56, 8.55], [4.11, 0.65, 8.57], [1.65, 4.79, 8.57], [2.0, 1.65, 9.93], [4.46, 3.79, 9.93], [0.0, 1.85, 10.15], [2.47, 3.58, 10.15], [2.46, 0.87, 11.7], [4.92, 4.57, 11.7], [4.45, 1.07, 11.9], [1.99, 4.37, 11.9], [2.4, 3.59, 13.25], [4.86, 1.85, 13.25], [4.1, 3.36, 13.25], [1.64, 2.08, 13.25], [1.99, 4.37, 14.59], [4.45, 1.07, 14.59], [4.92, 4.57, 14.78], [2.46, 0.87, 14.78], [2.46, 3.58, 16.37], [4.92, 1.85, 16.37], [4.45, 3.79, 16.56], [1.99, 1.65, 16.56], [2.4, 0.87, 17.9], [4.86, 4.57, 17.9], [4.1, 0.64, 17.9], [1.64, 4.79, 17.9], [1.98, 1.66, 19.24], [4.44, 3.78, 19.24], [4.91, 1.85, 19.42], [2.45, 3.59, 19.42], [2.46, 0.87, 20.99], [4.92, 4.57, 20.99], [4.45, 1.06, 21.21], [1.99, 4.38, 21.21], [2.39, 3.61, 22.56], [4.86, 1.82, 22.56], [4.1, 3.35, 22.55], [1.64, 2.09, 22.55], [1.99, 4.42, 23.89], [4.45, 1.01, 23.89], [4.9, 4.46, 24.03], [2.43, 0.94, 24.02], [4.69, 2.04, 37.49], [4.54, 4.76, 37.6], [2.17, 3.36, 37.54], [2.17, 0.71, 37.54], [1.17, 4.75, 35.26], [1.19, 2.03, 35.22], [3.63, 0.67, 35.26], [3.63, 3.4, 35.26], [2.6, 2.03, 32.96], [2.6, 4.75, 32.96], [0.14, 3.39, 32.96], [0.14, 0.68, 32.96], [4.0, 4.75, 30.67], [4.0, 2.03, 30.67], [1.54, 0.67, 30.67], [1.54, 3.4, 30.67], [0.49, 2.0, 28.36], [0.53, 4.73, 28.41], [2.94, 3.36, 28.45], [3.0, 0.61, 28.36], [1.89, 4.62, 26.0], [2.03, 1.95, 26.26], [4.46, 0.75, 25.91], [4.35, 3.45, 26.3]], "relaxed_positions_A": [[2.55, 3.49, 7.29], [0.09, 1.95, 7.28], [4.45, 3.79, 7.2], [1.99, 1.64, 7.2], [2.39, 0.88, 8.55], [4.85, 4.56, 8.55], [4.11, 0.65, 8.57], [1.65, 4.79, 8.57], [2.0, 1.65, 9.93], [4.46, 3.79, 9.93], [0.0, 1.85, 10.15], [2.47, 3.58, 10.15], [2.46, 0.87, 11.7], [4.92, 4.57, 11.7], [4.45, 1.07, 11.9], [1.99, 4.37, 11.9], [2.4, 3.59, 13.25], [4.86, 1.85, 13.25], [4.1, 3.36, 13.25], [1.64, 2.08, 13.25], [1.99, 4.37, 14.59], [4.45, 1.07, 14.59], [4.92, 4.57, 14.78], [2.46, 0.87, 14.78], [2.46, 3.58, 16.37], [4.92, 1.85, 16.37], [4.45, 3.79, 16.56], [1.99, 1.65, 16.56], [2.4, 0.87, 17.9], [4.86, 4.57, 17.9], [4.1, 0.64, 17.9], [1.64, 4.79, 17.9], [1.99, 1.66, 19.24], [4.45, 3.78, 19.24], [4.92, 1.85, 19.44], [2.46, 3.58, 19.44], [2.45, 0.87, 21.01], [4.91, 4.56, 21.02], [4.44, 1.06, 21.2], [1.98, 4.37, 21.2], [2.38, 3.61, 22.56], [4.84, 1.82, 22.57], [4.08, 3.34, 22.55], [1.62, 2.08, 22.55], [1.98, 4.42, 23.89], [4.44, 0.99, 23.88], [4.87, 4.43, 24.07], [2.41, 0.95, 24.04], [4.73, 2.08, 37.56], [4.58, 4.8, 37.67], [2.21, 3.41, 37.6], [2.21, 0.75, 37.61], [1.21, 4.8, 35.33], [1.23, 2.08, 35.29], [3.67, 0.71, 35.32], [3.68, 3.44, 35.32], [2.64, 2.08, 33.03], [2.64, 4.8, 33.03], [0.18, 3.43, 33.03], [0.18, 0.72, 33.03], [4.04, 4.8, 30.74], [4.04, 2.08, 30.74], [1.58, 0.71, 30.74], [1.58, 3.44, 30.74], [0.53, 2.05, 28.41], [0.58, 4.77, 28.46], [2.99, 3.39, 28.5], [3.04, 0.65, 28.41], [1.95, 4.63, 25.99], [2.12, 1.95, 26.3], [4.55, 0.82, 25.88], [4.4, 3.5, 26.35]], "largest_force_eV_per_A": 0.061}, "run_times": ["structure search with the learned potential PET-MAD and D3 (72 atoms): 265 s on 16 vCPUs (AMD EPYC).", "r²SCAN+rVV10 potentials and edges of a bulk crystal in our DFT code (12 atoms): 5 s on 16 vCPUs (AMD EPYC).", "HSE06 band edges of a bulk crystal in our DFT code (12 atoms): 9 s on 16 vCPUs (AMD EPYC).", "r²SCAN+rVV10 relaxation of a slab in our DFT code, 3 runs (24 to 72 atoms): 21 to 170 s each on 16 vCPUs (AMD EPYC).", "r²SCAN+rVV10 single point of a slab in our DFT code, 3 runs (24 to 72 atoms): 14 to 151 s each on 16 vCPUs (AMD EPYC, Intel Xeon)."]}